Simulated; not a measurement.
{"series": "The cleavage of fcc Cu, with Ti on Cu sites, 1 in 4 cells", "what_changes": "the plane", "about": "These values are gathered from the members' own records, and the series may have further members that aren't given here. A pair of members is compared in the methods that have both. The methods disagree on it if two put it in opposite orders, each by more than any stated margin, and it's otherwise too close to tell if one is within that margin. Signs are counted likewise. A percentage is null where the mean size is within the margin. Agreement between methods doesn't show that they're right.", "quantities": [{"quantity": "the change in the relaxed work of separation, in eV for each guest", "methods_and_checks": ["The work of separation is the energy to part the crystal at a cut, per unit area, and so is the sum of the two new faces' energies. The rigid one moves the two sides apart with no atom relaxed, and the traction is its slope with the opening. The relaxed work's change for each guest is the guest's energy on the new face less that in the crystal, which is the segregation energy in Rice and Wang's theory of embrittlement. A negative one weakens the crystal. The number of guests is fixed, as in a fast fracture, and every cell is neutral. r²SCAN relaxed a member in VASP 6.6.1 (a patched build), and any other functional is a single point on its structures, strained to its own lattice but for HSE06 and r²SCAN+rVV10. On the cases calculated so far, the main method missed its check against published measurements, most of them taken from abstracts or at second hand: against solutes' measured enthalpies of segregation to elements' surfaces, the sign was right in 63 of 69. The size was off by 85% (0.33 eV) at the median of 30, and typically 1.7 times the measured one, and the order was right in 87% of the pairs whose measurements differ by over 30%."], "members": [{"member": "(1 1 1)", "note": "From either of two starts, a single point for PBEsol's value kept under half the moments of the state that it repeats, so it may be another magnetic state's.", "r2SCAN": -0.13, "PBEsol": -0.08, "RPBE": 0.14, "r2SCAN+rVV10": -0.14}, {"member": "(1 0 0)", "note": "From either of two starts, a single point for PBEsol's value kept under half the moments of the state that it repeats, so it may be another magnetic state's.", "r2SCAN": 0.06, "PBEsol": 0.25, "RPBE": 0.37, "r2SCAN+rVV10": 0.02}], "agreement": {"margin": 0.03, "all methods": {"on_each_member's_sign": {"agree": 0, "disagree": 1, "too_close_to_tell": 1}, "on_each_pair's_order": {"agree": 1, "disagree": 0}}, "PBEsol against r2SCAN": {"on_each_member's_sign": {"agree": 2, "disagree": 0}, "on_each_pair's_order": {"agree": 1, "disagree": 0}, "mean_difference": 0.12, "mean_absolute_difference_as_percent_of_the_mean_size": 126.3, "mean_absolute_difference_in_changes_between_members_as_percent_of_their_mean_size": 73.7}, "RPBE against r2SCAN": {"on_each_member's_sign": {"agree": 1, "disagree": 1}, "on_each_pair's_order": {"agree": 1, "disagree": 0}, "mean_difference": 0.29, "mean_absolute_difference_as_percent_of_the_mean_size": 305.3, "mean_absolute_difference_in_changes_between_members_as_percent_of_their_mean_size": 21.1}, "r2SCAN+rVV10 against r2SCAN": {"on_each_member's_sign": {"agree": 1, "disagree": 0, "too_close_to_tell": 1}, "on_each_pair's_order": {"agree": 1, "disagree": 0}, "mean_difference": -0.025, "mean_absolute_difference_as_percent_of_the_mean_size": 26.3, "mean_absolute_difference_in_changes_between_members_as_percent_of_their_mean_size": 15.8}}}, {"quantity": "the change in the peak of the rigid traction, in per cent", "methods_and_checks": ["The work of separation is the energy to part the crystal at a cut, per unit area, and so is the sum of the two new faces' energies. The rigid one moves the two sides apart with no atom relaxed, and the traction is its slope with the opening. The relaxed work's change for each guest is the guest's energy on the new face less that in the crystal, which is the segregation energy in Rice and Wang's theory of embrittlement. A negative one weakens the crystal. The number of guests is fixed, as in a fast fracture, and every cell is neutral. r²SCAN relaxed a member in VASP 6.6.1 (a patched build), and any other functional is a single point on its structures, strained to its own lattice but for HSE06 and r²SCAN+rVV10. On the cases calculated so far, the main method missed its check against published measurements, most of them taken from abstracts or at second hand: against solutes' measured enthalpies of segregation to elements' surfaces, the sign was right in 63 of 69. The size was off by 85% (0.33 eV) at the median of 30, and typically 1.7 times the measured one, and the order was right in 87% of the pairs whose measurements differ by over 30%."], "members": [{"member": "(1 1 1)", "note": "From either of two starts, a single point for PBEsol's value kept under half the moments of the state that it repeats, so it may be another magnetic state's.", "r2SCAN": -1.0, "PBEsol": -1.2, "RPBE": 1.9, "r2SCAN+rVV10": -0.8}, {"member": "(1 0 0)", "note": "From either of two starts, a single point for PBEsol's value kept under half the moments of the state that it repeats, so it may be another magnetic state's.", "r2SCAN": 0.8, "PBEsol": 1.9, "RPBE": 4.4, "r2SCAN+rVV10": 0.6}], "agreement": {"margin": 1.0, "all methods": {"on_each_member's_sign": {"agree": 0, "disagree": 1, "too_close_to_tell": 1}, "on_each_pair's_order": {"agree": 1, "disagree": 0}}, "PBEsol against r2SCAN": {"on_each_member's_sign": {"agree": 0, "disagree": 0, "too_close_to_tell": 2}, "on_each_pair's_order": {"agree": 1, "disagree": 0}, "mean_difference": 0.45, "mean_absolute_difference_as_percent_of_the_mean_size": null, "mean_absolute_difference_in_changes_between_members_as_percent_of_their_mean_size": 72.2}, "RPBE against r2SCAN": {"on_each_member's_sign": {"agree": 0, "disagree": 0, "too_close_to_tell": 2}, "on_each_pair's_order": {"agree": 1, "disagree": 0}, "mean_difference": 3.25, "mean_absolute_difference_as_percent_of_the_mean_size": null, "mean_absolute_difference_in_changes_between_members_as_percent_of_their_mean_size": 38.9}, "r2SCAN+rVV10 against r2SCAN": {"on_each_member's_sign": {"agree": 0, "disagree": 0, "too_close_to_tell": 2}, "on_each_pair's_order": {"agree": 1, "disagree": 0}, "mean_difference": 0.0, "mean_absolute_difference_as_percent_of_the_mean_size": null, "mean_absolute_difference_in_changes_between_members_as_percent_of_their_mean_size": 22.2}}}]}